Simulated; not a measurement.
{"formula": "Sr2V2O7", "space_group": "P-1", "property": "phonon spectrum", "method": {"name": "harmonic phonons by finite displacements in r²SCAN", "program": "The DFT code for the forces and phonopy 4.13 for the interpolation, with our own scripts for the force constants and sums", "known_error": "In our tests of r²SCAN on insulators without moments, the highest optical frequency at Γ, without any longitudinal shift, was typically 1.3% from the measured one (91 crystals) and the entropy at 298 K 1.2% (62), with nine in ten within about 6 and 4%, but one soft polar mode was 30% too low."}, "notes": ["The force constants are from frozen waves at 8 distinct wavevectors, on a superlattice that is at least 13 Å across.", "The LO–TO splitting is from Born charges and ε∞ found by perturbation theory with r²SCAN.", "The optical frequencies at Γ are without the shift of the longitudinal modes.", "The sums over the modes are given whether or not the crystal survives to each temperature, and leave out anharmonicity and thermal expansion.", "An instability between the calculated wavevectors could be missed, as could a weak one to a uniform strain.", "The Debye temperature is that of a Debye spectrum with the same mean frequency, and can lie far from the usual one, which rests on the sound waves.", "The dispersion's lines are in the reciprocal axes of the conventional cell, and run from Γ up to the wave that doubles the primitive cell. A point with * is interpolated, which is least sure for the lowest branches, and can make a real mode imaginary. At ζ = 0 the longitudinal modes have their shift for that direction.", "Wavevectors q are in the reciprocal axes of the conventional cell.", "The remaining notes are on the crystal's structure and ground state.", "A crystal with this formula and space group has been made, but this one began from another, predicted structure, and needn't have the same arrangement of atoms.", "In our tests on thirteen oxides of pentavalent V, the gap in r²SCAN was from 13% narrower than the measured one to 30% wider, and more often wider."], "caution": "The crystal's structure or ground state is in some doubt; see the notes after the results.", "structure": {"cell": {"a": 6.844, "b": 7.13, "c": 7.233, "alpha": 88.55, "beta": 63.9, "gamma": 84.57}, "sites": [["Sr", "2i", 0.2142, 0.4235, 0.2256], ["Sr", "2i", 0.2486, 0.8496, 0.8225], ["V", "2i", 0.2193, 0.9405, 0.3467], ["V", "2i", 0.3191, 0.3382, 0.7292], ["O", "2i", 0.0319, 0.9031, 0.6233], ["O", "2i", 0.1496, 0.212, 0.9305], ["O", "2i", 0.1827, 0.4378, 0.599], ["O", "2i", 0.2351, 0.7798, 0.1798], ["O", "2i", 0.3848, 0.1087, 0.2311], ["O", "2i", 0.3891, 0.5122, 0.8412], ["O", "2i", 0.448, 0.8088, 0.4254]], "relaxed_in": "r²SCAN", "starting_structure": "a guess, made by putting other elements into another crystal's structure, and relaxing or resizing it with learned potentials"}, "values": {"has_imaginary_modes": false, "highest_frequency_cm-1": 987, "optical_frequencies_at_gamma_cm-1": [53, 61, 70, 95, 99, 108, 109, 117, 125, 127, 129, 140, 145, 151, 153, 165, 177, 178, 191, 191, 195, 199, 204, 205, 217, 224, 259, 259, 264, 273, 290, 309, 316, 331, 339, 346, 358, 376, 378, 382, 396, 402, 406, 415, 420, 450, 458, 526, 533, 649, 683, 763, 769, 800, 812, 823, 844, 854, 860, 880, 890, 936, 951], "highest_longitudinal_frequency_at_gamma_cm-1": 987, "frequencies_at_zone_boundary_cm-1": {"q = (0, 1/2, 0)": [44, 50, 60, 60, 82, 82, 92, 98, 106, 113, 121, 130, 136, 140, 147, 151, 151, 162, 165, 172, 182, 188, 189, 199, 200, 201, 208, 218, 224, 252, 257, 278, 288, 291, 319, 320, 328, 340, 352, 362, 375, 379, 387, 387, 397, 402, 405, 418, 450, 468, 525, 552, 645, 684, 765, 774, 810, 821, 837, 849, 858, 878, 888, 888, 952, 976], "q = (0, 0, 1/2)": [46, 54, 63, 81, 82, 90, 99, 105, 113, 114, 121, 126, 132, 140, 140, 145, 147, 150, 166, 172, 179, 187, 191, 194, 202, 207, 208, 218, 219, 254, 265, 266, 291, 294, 311, 313, 335, 336, 350, 364, 378, 382, 387, 396, 397, 401, 407, 416, 449, 458, 529, 531, 683, 684, 761, 767, 800, 815, 841, 856, 859, 865, 891, 901, 949, 959], "q = (1/2, 0, 0)": [54, 60, 70, 70, 78, 81, 94, 108, 110, 111, 113, 120, 124, 135, 142, 148, 150, 156, 168, 173, 174, 177, 185, 189, 197, 199, 216, 221, 222, 233, 253, 279, 290, 292, 325, 332, 340, 348, 350, 352, 376, 385, 395, 397, 401, 402, 412, 417, 452, 458, 530, 550, 664, 686, 771, 783, 817, 821, 830, 844, 860, 869, 885, 927, 932, 947], "q = (1/2, 1/2, 0)": [56, 67, 75, 83, 90, 90, 102, 104, 108, 111, 126, 130, 133, 139, 145, 147, 152, 154, 165, 169, 170, 184, 185, 188, 200, 203, 213, 222, 225, 243, 257, 265, 279, 295, 319, 324, 338, 340, 351, 362, 380, 382, 387, 391, 397, 401, 414, 422, 452, 452, 529, 534, 664, 684, 757, 792, 812, 817, 832, 835, 856, 868, 895, 931, 935, 957], "q = (1/2, 0, 1/2)": [62, 62, 76, 81, 88, 91, 99, 108, 112, 117, 117, 124, 128, 132, 141, 148, 153, 153, 164, 170, 178, 184, 184, 193, 196, 205, 210, 221, 225, 249, 259, 271, 284, 294, 319, 328, 336, 344, 355, 356, 368, 378, 388, 389, 401, 408, 416, 418, 455, 458, 527, 561, 643, 690, 753, 782, 805, 808, 833, 852, 858, 882, 882, 908, 944, 956], "q = (1/2, 1/2, 1/2)": [72, 75, 79, 81, 97, 104, 111, 111, 118, 119, 125, 127, 130, 132, 134, 148, 152, 158, 162, 166, 177, 180, 184, 184, 204, 208, 210, 220, 227, 257, 261, 262, 280, 289, 320, 324, 337, 342, 354, 364, 379, 381, 383, 387, 387, 403, 419, 426, 451, 458, 528, 536, 644, 688, 764, 782, 801, 821, 822, 846, 857, 864, 893, 895, 954, 972], "q = (0, 1/2, 1/2)": [79, 79, 80, 82, 92, 97, 99, 106, 106, 117, 117, 130, 132, 136, 145, 146, 156, 157, 173, 177, 180, 181, 184, 191, 191, 206, 213, 218, 218, 245, 260, 275, 287, 289, 323, 325, 332, 336, 358, 361, 368, 382, 383, 391, 391, 397, 411, 420, 446, 463, 528, 533, 661, 685, 765, 775, 803, 815, 826, 845, 859, 860, 912, 914, 932, 973]}, "dispersion_cm-1": {"(ζ, 0, 0)": {"ζ = 0": [0, 0, 0, 57, 61, 71, 96, 99, 108, 110, 117, 125, 128, 134, 141, 146, 151, 153, 165, 178, 186, 191, 195, 197, 204, 205, 216, 222, 224, 259, 264, 273, 277, 303, 316, 331, 331, 340, 351, 358, 378, 380, 383, 396, 403, 415, 415, 420, 450, 464, 526, 571, 683, 702, 763, 771, 812, 818, 834, 844, 859, 860, 880, 930, 936, 951], "ζ = 1/4*": [36, 37, 58, 65, 76, 85, 95, 99, 104, 112, 116, 123, 124, 130, 133, 149, 155, 157, 161, 174, 180, 186, 193, 196, 199, 202, 214, 218, 226, 250, 258, 274, 284, 298, 322, 329, 335, 340, 351, 354, 376, 385, 388, 397, 401, 406, 418, 421, 450, 461, 527, 562, 676, 688, 768, 778, 816, 820, 831, 844, 859, 865, 882, 927, 934, 950], "ζ = 1/2": [54, 60, 70, 70, 78, 81, 94, 108, 110, 111, 113, 120, 124, 135, 142, 148, 150, 156, 168, 173, 174, 177, 185, 189, 197, 199, 216, 221, 222, 233, 253, 279, 290, 292, 325, 332, 340, 348, 350, 352, 376, 385, 395, 397, 401, 402, 412, 417, 452, 458, 530, 550, 664, 686, 771, 783, 817, 821, 830, 844, 860, 869, 885, 927, 932, 947]}, "(0, ζ, 0)": {"ζ = 0": [0, 0, 0, 53, 61, 71, 99, 99, 108, 111, 117, 125, 129, 132, 141, 151, 153, 156, 166, 178, 182, 191, 192, 195, 199, 205, 210, 224, 230, 259, 264, 273, 273, 303, 316, 322, 331, 339, 346, 358, 378, 379, 384, 396, 402, 408, 415, 420, 450, 462, 526, 550, 649, 683, 763, 777, 812, 822, 843, 844, 860, 872, 880, 891, 951, 976], "ζ = 1/4*": [24, 33, 53, 65, 69, 81, 94, 95, 101, 113, 114, 129, 135, 137, 145, 149, 153, 159, 165, 178, 179, 190, 192, 194, 199, 206, 208, 221, 227, 255, 262, 275, 280, 298, 318, 320, 331, 339, 349, 360, 376, 380, 383, 395, 398, 405, 412, 418, 449, 466, 526, 551, 647, 683, 764, 776, 811, 822, 839, 848, 859, 875, 883, 891, 951, 976], "ζ = 1/2": [44, 50, 60, 60, 82, 82, 92, 98, 106, 113, 121, 130, 136, 140, 147, 151, 151, 162, 165, 172, 182, 188, 189, 199, 200, 201, 208, 218, 224, 252, 257, 278, 288, 291, 319, 320, 328, 340, 352, 362, 375, 379, 387, 387, 397, 402, 405, 418, 450, 468, 525, 552, 645, 684, 765, 774, 810, 821, 837, 849, 858, 878, 888, 888, 952, 976]}, "(0, 0, ζ)": {"ζ = 0": [0, 0, 0, 54, 61, 71, 96, 99, 108, 110, 117, 125, 128, 131, 141, 148, 151, 153, 167, 178, 182, 191, 195, 198, 203, 205, 216, 224, 245, 259, 264, 264, 273, 291, 309, 316, 331, 340, 346, 358, 376, 378, 382, 396, 405, 408, 415, 420, 450, 459, 526, 534, 683, 687, 763, 770, 801, 812, 844, 853, 856, 860, 880, 914, 951, 957], "ζ = 1/4*": [28, 39, 59, 66, 75, 82, 92, 103, 108, 112, 113, 124, 131, 134, 141, 143, 150, 156, 167, 173, 183, 189, 193, 195, 200, 204, 216, 220, 234, 257, 263, 266, 281, 294, 310, 315, 332, 339, 349, 360, 376, 381, 387, 393, 401, 405, 414, 416, 449, 459, 527, 533, 681, 687, 762, 768, 800, 814, 841, 855, 858, 863, 884, 909, 949, 958], "ζ = 1/2": [46, 54, 63, 81, 82, 90, 99, 105, 113, 114, 121, 126, 132, 140, 140, 145, 147, 150, 166, 172, 179, 187, 191, 194, 202, 207, 208, 218, 219, 254, 265, 266, 291, 294, 311, 313, 335, 336, 350, 364, 378, 382, 387, 396, 397, 401, 407, 416, 449, 458, 529, 531, 683, 684, 761, 767, 800, 815, 841, 856, 859, 865, 891, 901, 949, 959]}}, "density_of_states": {"bin_width_cm-1": 50, "percent_of_modes": [1, 10, 14, 13, 7, 7, 6, 10, 5, 2, 3, 0, 0, 3, 0, 3, 6, 5, 3, 2]}, "mean_frequency_cm-1": 368, "mean_frequency_by_element_cm-1": {"Sr": 132, "V": 397, "O": 426}, "debye_temperature_of_the_mean_frequency_K": 705, "widest_gap_cm-1": 57, "branch_groups": [{"branches": 48, "range_cm-1": [0, 426], "kinetic_energy_percent": {"O": 58, "Sr": 25, "V": 17}}, {"branches": 2, "range_cm-1": [446, 468], "kinetic_energy_percent": {"O": 91}}, {"branches": 2, "range_cm-1": [525, 595], "kinetic_energy_percent": {"O": 90}}, {"branches": 2, "range_cm-1": [643, 715], "kinetic_energy_percent": {"O": 80, "V": 19}}, {"branches": 12, "range_cm-1": [752, 987], "kinetic_energy_percent": {"O": 75, "V": 25}}], "zero_point_energy_meV_per_atom": 68.4, "vibrational_free_energy_meV_per_atom": {"50 K": 68, "100 K": 66, "200 K": 55, "298 K": 36, "600 K": -56, "1000 K": -234}, "vibrational_entropy_J_per_K_mol_atoms": {"50 K": 1.8, "100 K": 6.2, "200 K": 14.8, "298 K": 21.6, "600 K": 36.3, "1000 K": 48.4}, "isochoric_heat_capacity_J_per_K_mol_atoms": {"50 K": 3.9, "100 K": 9.2, "200 K": 15.5, "298 K": 18.8, "600 K": 22.8, "1000 K": 24.1}, "isochoric_specific_heat_at_298_K_J_per_g_K": 0.532, "mean_on_site_force_constant_N_per_m": {"Sr": 112, "V": 731, "O": 236}, "rms_displacement_along_one_axis_at_298_K_Å": {"Sr": 0.094, "V": 0.078, "O": 0.107}, "rms_displacement_along_one_axis_at_0_K_Å": {"Sr": 0.042, "V": 0.04, "O": 0.063}, "rms_displacement_by_axis_at_298_K_Å": {"Sr": {"a": 0.088, "b": 0.102, "c": 0.094}, "V": {"a": 0.077, "b": 0.08, "c": 0.078}, "O": {"a": 0.102, "b": 0.112, "c": 0.108}}}, "ground_state": {"method": "r²SCAN", "program": "dft", "energy_above_hull_meV_per_atom": 14, "magnetic_order": "none"}, "notes_on_the_results": {"notes": ["The zone's boundary is listed only where a wave doubles the cell. The softest mode there has 63% of its kinetic energy on Sr, 22% on O and 15% on V.", "The remaining notes are on the crystal's structure and ground state.", "The crystal lies 14 meV per atom above another structure of this formula, in space group P4_1."]}, "run_times": {"this_property": ["r²SCAN single point, 298 runs: from 8 s (22 atoms, 4×4×4 k-mesh) to 43 s (44 atoms, 32 k-points) on 16 vCPUs (AMD EPYC), summing to 2.1 h.", "r²SCAN DFPT permittivity and Born charges with their ground state (22 atoms, 36 k-points, further k-points of its own for the field's response): 17 s on 16 vCPUs (AMD EPYC).", "phonopy, phonon spectrum and thermal properties from given force constants (22 atoms): 9 s on 4 vCPUs (AMD EPYC).", "phonopy, phonon density of states from given force constants (22 atoms): 5 s on 4 vCPUs (AMD EPYC).", "phonopy, phonon dispersion from given force constants (22 atoms): 2 s on 4 vCPUs (AMD EPYC).", "Together these used 34 vCPU-hours."]}}